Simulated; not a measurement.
{"formula": "Cu3GeO4", "space_group": "I-42m", "property": "magnetocrystalline anisotropy and orbital moments", "method": {"name": "r²SCAN with spin–orbit coupling, by second variation with a local stand-in for r²SCAN's exchange–correlation kernel in the spins' response", "program": "dft", "known_error": "On 20 ferromagnetic metals in our tests, given their measured structures and orders, it had the measured easy direction for 15 and the anisotropy constant within a factor of two for 10, but another order can reverse its sign."}, "notes": ["These values belong to the calculated collinear order, which may well not be the real one, and another order would have others.", "The finest k-mesh has 3,456 points, with 63 empty bands and a smearing of 0.1 eV.", "An element's sites are numbered as they come in the structure.", "The remaining notes are on the crystal's structure and ground state.", "r²SCAN+U can choose the wrong magnetic order, or give one to a crystal that really has none."], "caution": "The crystal's structure or ground state is in some doubt; see the notes after the results.", "values": {"anisotropy_constant_MJ_per_m3": null}, "structure": {"cell": {"a": 4.534, "c": 9.146}, "sites": [["Cu", "2a", 0, 0, 0], ["Cu", "4d", 0, 0.5, 0.25], ["Ge", "2b", 0, 0, 0.5], ["O", "8i", 0.2282, 0.2282, 0.3926]], "relaxed_in": "r²SCAN+U (U = 3 eV on Cu)", "starting_structure": "a guess, made by putting other elements into a known structure and scaling its cell"}, "ground_state": {"method": "r²SCAN+U", "program": "dft", "energy_above_hull_meV_per_atom": 107, "magnetic_order": "ferromagnetic", "kind_of_order_is_decided_in_this_method": false}, "notes_on_the_results": {"notes": ["None of the figures below is given as a value, since it is an oxide or a halide that comes out as a metal, which is often false and then spoils the anisotropy.", "Spin–orbit coupling is added to the collinear state by second variation. In r²SCAN the spin moments within atomic spheres are Cu1 0.38, Cu2 0.22, O 0.05 μB. This calculation leaves out the U, so its moments and gap differ from the ground state's. The net spin moment gives μ₀M = 0.12 T.", "The easy axis comes out as c. Spins at right angles to it, along a, cost 0.50 meV per magnetic atom more, so K = 0.85 MJ/m³, to within about 0.36 from the k-points and their smearing.", "Orbital moments within atomic spheres, in second variation, with the spins along c and then along a, and positive where parallel to the atom's spin: Cu1 0.101 and 0.039; Cu2 0.060 and 0.062; O −0.004 and −0.003 μB.", "The remaining notes are on the crystal's structure and ground state.", "The magnetic order is undecided, since the lowest states are too close to rank with confidence.", "The gap depends on the order: in r²SCAN+U and on the same k-points, another state, with opposed spins and no net moment, has a gap of 0.23 eV.", "The crystal comes out as a metal with its U, which suits insulators: a U favours moments, and an order of charges or orbitals that would open a gap can be missed."]}, "run_times": {"this_property": ["r²SCAN single point with force-theorem magnetic anisotropy, 2 runs (8 atoms, 432 k-points, spin-polarised): 86 s to 1.7 min each on 4 vCPUs (AMD EPYC).", "r²SCAN single point with force-theorem magnetic anisotropy, 2 runs (8 atoms, 432 k-points, 3,456-point k-mesh for the non-self-consistent bands, spin-polarised): 75 to 78 s each on 16 vCPUs (AMD EPYC).", "pymatgen, Ewald sums of magnetic dipoles: 2 s on 4 vCPUs (Intel Xeon).", "Together these used 53 vCPU-minutes."]}}